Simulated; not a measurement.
{"material": "F-43m InP(110) on P2₁ Te₂O₅(001)", "family": "junctions of semiconductors and insulators", "design": {"substrate": "Te2O5", "film": "InP", "fit": 1}, "method": "One abrupt interface between two stoichiometric slabs in vacuum, at 0 K, with the film strained to the substrate. Indices are on the axes of each space group's standard setting. Each crystal was relaxed beforehand in r²SCAN+rVV10 in VASP. The learned potential PET-MAD ranked its faces and endings, and with D3 chose the arrangement, and but for magnetic metals and some other magnets set the film's thinning and inner displacements and each slab's far face, which DFT holds as they are. r²SCAN+rVV10 in our DFT code (PAW, 480 eV, dipole correction) relaxed up to 6 Å on each side of the interface, and the same atoms of each slab alone, for up to three pairs of endings. The values are those of the pair with the highest work of separation less the cost of its two cuts, which is the potential's less what the bare slabs gain in DFT. Band edges are those of the unstrained bulk crystals in HSE06, plus any spin–orbit shift from r²SCAN in VASP, lined up by the atoms' potentials in each slab's middle, and followed to the interface along any field there.", "check_against_measurements": {"summary": "The valence offsets were compared with published measurements on 103 pairs, whatever face was measured, and the conduction offsets on 40, many of them derived from measured gaps. They were 0.91 and 0.93 eV off (root mean square). Half of the valence offsets were within 0.38 eV, but 19 missed by over 1 eV, and the worst by 3.9 eV. Sorted afterwards, those with a face that is said to be made neutral by a partly filled plane, or with a warning of a field, did no better than predicting no change, and those with a gap of over 6 eV were about 1.2 eV off. The work and the dipole are unchecked. About a fifth of the library was added after this comparison: most of its magnets, ordered alloys and semimetals, every crystal of over 24 atoms, and those with Pr, Nd or a noble gas.", "properties": {"valence offset": {"bar": "missed, with a mean error in a change of 0.92 eV, against a bar of 0.35 and 1.76 for predicting no change", "least_change_taken_as_resolved": "0.95 eV"}, "conduction offset": {"bar": "missed, with a mean error in a change of 0.70 eV, against a bar of 0.35 and 1.42 for predicting no change", "least_change_taken_as_resolved": "0.95 eV"}}}, "known_limit": "Our DFT code often warns that a k-mesh, which is shifted off Γ, lacks the crystal's symmetry. For 107 bulk crystals with that warning, the HSE06 gaps were within 0.1 eV of VASP's. Its effect on the slabs is untested.", "warnings": ["Nothing tests how far the two crystals would react in time, or whether this interface could be grown. Other faces, endings or oxygen contents can give very different values."], "caution": "Some of these results are doubtful; see the notes after them.", "substrate": {"formula": "Te2O5", "space_group": "P2_1", "lattice_lengths_A": [5.371, 4.681, 7.903], "face": "(001)", "cells_in_the_ending": 1, "outer_planes_before_relaxing": "O, Te at 0.8 Å, O₂ at 2.1 Å, O₂ at 3.0 Å (the cut goes through a plane of O₂, and leaves it partly filled, with O)", "on_the_relaxed_bare_face": "each element's outermost atom lies at a depth of 0.0 Å for O and 0.8 Å for Te", "hse06_gap_eV": 3.33, "r2scan_rvv10_gap_without_spin_orbit_coupling_eV": 2.56, "spin_orbit_coupling_included": true, "bare_ionisation_energy_eV": 8.28, "bare_electron_affinity_eV": 4.94}, "film": {"formula": "InP", "space_group": "F-43m", "lattice_lengths_A": [5.886, 5.886, 5.886], "face": "(110)", "cells_in_the_ending": 1, "outer_planes_before_relaxing": "InP, InP at 2.1 Å", "on_the_relaxed_bare_face": "each element's outermost atom lies at a depth of 0.0 Å for P and 0.7 Å for In", "note": "The lattice lengths are the unstrained crystal's, and the bare levels the strained film's.", "hse06_gap_eV": 1.38, "r2scan_rvv10_gap_without_spin_orbit_coupling_eV": 1.06, "spin_orbit_coupling_included": true, "bare_ionisation_energy_eV": 5.64, "bare_electron_affinity_eV": 4.26}, "fit": "4 cells of InP(110) on 4 of Te₂O₅(001), with [1-1-2] along [1-10], in 100.6 Å² and 256 atoms; the film is strained by +4.3% and −1.6% in the plane and −0.9% along its normal", "values": {"valence_offset_eV": 2.0, "conduction_offset_eV": 0.05, "work_of_separation_J_per_m2": 0.85, "shortest_distance_across_A": 1.62, "interface_dipole_eV": -0.64, "alignment": "between types I and II, as the two conduction edges are nearly level"}, "standard_errors": {}, "definitions": {"valence_offset_eV": "The film's valence edge less the substrate's.", "conduction_offset_eV": "The film's conduction edge less the substrate's.", "work_of_separation_J_per_m2": "The energy to part the interface into two relaxed slabs, with the film still strained.", "shortest_distance_across_A": "The shortest distance between an atom of the substrate and one of the film.", "interface_dipole_eV": "How far joining raises the film's levels against the substrate's, from where a common vacuum level puts them."}, "search": ["the learned potential PET-MAD, with D3's dispersion, relaxed 32 placings, and has a work of separation of 0.86 J/m² for this one", "Te₂O₅ ends, before relaxing and in one cell of its face, in O, Te at 0.8 Å, O₂ at 2.1 Å, O₂ at 3.0 Å (the cut goes through a plane of O₂, and leaves it partly filled, with O)", "InP ends, before relaxing and in one cell of its face, in InP, InP at 2.1 Å"], "other_endings": [], "bonding": "shortest distance across 1.62 Å (P–O, the film's atom first); contacts within 1.17 times their covalent radii and 0.7 Å of both atoms' shortest: P–O 1.0 per nm² at 1.62 Å, In–O 3.0 per nm² at 2.12–2.18 Å, P–Te 1.0 per nm² at 2.86 Å", "structure": {"cell_A": [[4.681, 5.371, 0.0], [-9.362, 10.741, 0.0], [0.0, 0.0, 60.48]], "symbols": "O Te O O O O Te Te O O O O Te O O Te O O O O Te Te O O O O Te O O Te O O O O Te Te O O O O Te O O Te O O O O Te Te O O O O Te O O Te O O O O Te Te O O O O Te O O Te O O O O Te Te O O O O Te O O Te O O O O Te Te O O O O Te O O Te O O O O Te Te O O O O Te O O Te O O O O Te Te O O O O Te O O Te O O O O Te Te O O O O Te O O Te O O O O Te Te O O O O Te O O Te O O O O Te Te O O O O Te O In P In P In P In P In P In P In P In P In P In P In P In P In P In P In P In P In P In P In P In P In P In P In P In P In P In P In P In P In P In P In P In P In P In P In P In P In P In P In P In P In P In P In P In P", "substrate_atoms": 168, "positions_from_the_learned_potential_A": [[-2.92, 6.21, 7.53], [-4.41, 6.67, 8.42], [-3.73, 8.05, 9.64], [-4.26, 10.67, 9.8], [-1.68, 6.61, 10.62], [-1.61, 9.28, 10.65], [-2.85, 7.99, 11.33], [-0.53, 10.65, 11.48], [-3.95, 9.35, 12.15], [-4.0, 6.67, 12.17], [-1.89, 7.91, 12.99], [-1.36, 10.61, 13.17], [-2.33, 6.62, 14.35], [-0.69, 6.94, 15.19], [-3.03, 8.34, 15.28], [-4.67, 8.66, 16.12], [-3.7, 10.04, 17.3], [-4.24, 7.38, 17.48], [-1.62, 8.67, 18.28], [-1.63, 5.99, 18.32], [-2.85, 10.03, 18.95], [-0.5, 7.31, 19.14], [-3.97, 5.99, 19.78], [-3.96, 8.68, 19.81], [-1.9, 9.96, 20.61], [-1.36, 7.31, 20.8], [-2.33, 8.69, 21.98], [-0.69, 9.0, 22.81], [-3.03, 10.41, 22.91], [-4.67, 10.72, 23.75], [-3.75, 6.75, 25.01], [-4.21, 9.47, 25.15], [-1.72, 10.61, 26.0], [-1.49, 7.86, 26.07], [-2.87, 6.69, 26.65], [-0.53, 9.34, 26.84], [-3.83, 8.12, 27.5], [-4.01, 5.36, 27.59], [-1.99, 6.52, 28.44], [-1.31, 9.36, 28.64], [-2.55, 4.95, 29.38], [-1.03, 5.34, 30.66], [-2.92, 11.58, 7.53], [-4.41, 12.04, 8.42], [-3.73, 13.42, 9.64], [-8.94, 10.67, 9.8], [-1.68, 11.98, 10.62], [-6.29, 9.28, 10.65], [-2.85, 13.36, 11.33], [-5.21, 10.65, 11.48], [-3.95, 14.72, 12.15], [-4.0, 12.04, 12.17], [-6.57, 7.91, 12.99], [-6.04, 10.61, 13.17], [-2.33, 11.99, 14.35], [-5.37, 6.94, 15.19], [-3.03, 13.71, 15.28], [-4.67, 14.03, 16.12], [-8.38, 10.04, 17.3], [-4.24, 12.75, 17.48], [-6.3, 8.67, 18.28], [-1.63, 11.36, 18.32], [-7.53, 10.03, 18.95], [-5.19, 7.31, 19.14], [-3.97, 11.36, 19.78], [-3.96, 14.05, 19.81], [-6.58, 9.96, 20.61], [-6.04, 7.31, 20.8], [-7.01, 8.69, 21.98], [-5.37, 9.0, 22.81], [-7.71, 10.41, 22.91], [-4.67, 16.1, 23.75], [-3.7, 12.12, 25.0], [-4.29, 14.83, 25.17], [-6.44, 10.57, 26.06], [-6.18, 7.94, 26.0], [-2.84, 12.08, 26.66], [-5.15, 9.36, 26.83], [-3.8, 13.55, 27.52], [-4.05, 10.82, 27.56], [-1.75, 12.06, 28.27], [-5.98, 9.26, 28.56], [-1.85, 10.88, 29.8], [-4.84, 6.01, 30.5], [-7.6, 11.58, 7.53], [0.27, 1.3, 8.42], [0.95, 2.68, 9.64], [0.42, 5.3, 9.8], [-6.36, 11.98, 10.62], [3.07, 3.91, 10.65], [1.83, 2.62, 11.33], [4.15, 5.28, 11.48], [0.73, 3.98, 12.15], [0.68, 1.3, 12.17], [-6.57, 13.28, 12.99], [3.33, 5.24, 13.17], [-7.01, 11.99, 14.35], [-5.37, 12.31, 15.19], [1.65, 2.97, 15.28], [0.01, 3.29, 16.12], [0.98, 4.67, 17.3], [0.44, 2.01, 17.48], [-6.3, 14.04, 18.28], [-6.31, 11.36, 18.32], [1.84, 4.66, 18.95], [-5.19, 12.69, 19.14], [-8.65, 11.36, 19.78], [0.72, 3.31, 19.81], [2.78, 4.59, 20.61], [-6.04, 12.68, 20.8], [2.35, 3.32, 21.98], [-5.37, 14.37, 22.81], [1.65, 5.04, 22.91], [0.01, 5.35, 23.75], [0.98, 1.36, 25.01], [0.41, 4.01, 25.08], [2.78, 5.09, 26.15], [-6.15, 13.19, 26.11], [-7.56, 12.02, 26.69], [-5.19, 14.68, 26.85], [0.84, 2.81, 27.44], [-8.87, 10.83, 27.55], [-6.76, 11.93, 28.48], [-5.92, 14.54, 28.66], [-7.11, 10.41, 29.63], [-5.78, 10.89, 30.79], [1.76, 6.21, 7.53], [0.27, 6.67, 8.42], [0.95, 8.05, 9.64], [-4.26, 5.3, 9.8], [3.0, 6.61, 10.62], [-1.61, 3.91, 10.65], [1.83, 7.99, 11.33], [-0.53, 5.28, 11.48], [0.73, 9.35, 12.15], [0.68, 6.67, 12.17], [-1.89, 2.54, 12.99], [-1.36, 5.24, 13.17], [2.35, 6.62, 14.35], [-0.69, 1.57, 15.19], [1.65, 8.34, 15.28], [0.01, 8.66, 16.12], [-3.7, 4.67, 17.3], [0.44, 7.38, 17.48], [-1.62, 3.3, 18.28], [3.05, 5.99, 18.32], [-2.85, 4.66, 18.95], [-0.5, 1.94, 19.14], [0.71, 5.99, 19.78], [0.72, 8.68, 19.81], [-1.9, 4.59, 20.61], [-1.36, 1.94, 20.8], [-2.33, 3.32, 21.98], [-0.69, 3.63, 22.81], [-3.03, 5.04, 22.91], [0.01, 10.72, 23.75], [0.93, 6.69, 25.05], [0.43, 9.45, 25.17], [-1.84, 5.15, 25.96], [-1.52, 2.35, 26.09], [1.73, 6.61, 26.75], [-0.57, 3.89, 26.7], [0.8, 8.12, 27.54], [0.34, 5.42, 27.46], [2.39, 6.33, 28.61], [-1.41, 3.73, 28.45], [1.82, 4.6, 29.38], [2.43, 4.89, 31.09], [-2.99, 6.79, 52.3], [-2.39, 9.15, 52.95], [-1.05, 9.41, 50.77], [-4.89, 6.43, 50.68], [-3.38, 6.71, 48.6], [-2.52, 9.12, 48.65], [-1.06, 9.4, 46.57], [-4.88, 6.42, 46.57], [-3.4, 6.71, 44.51], [-2.54, 9.11, 44.51], [-1.06, 9.4, 42.44], [-4.88, 6.42, 42.44], [-3.4, 6.71, 40.38], [-2.54, 9.11, 40.38], [-1.06, 9.4, 38.32], [-4.88, 6.42, 38.32], [-3.42, 6.67, 36.23], [-2.53, 9.06, 36.25], [-1.19, 9.3, 34.07], [-5.08, 6.35, 34.29], [-3.71, 6.76, 32.26], [-2.65, 9.04, 31.99], [-1.82, 2.77, 52.3], [-1.22, 5.12, 52.95], [0.12, 5.39, 50.77], [0.97, 7.78, 50.68], [-2.21, 2.69, 48.6], [-1.35, 5.09, 48.65], [0.11, 5.37, 46.57], [0.97, 7.77, 46.57], [-2.23, 2.69, 44.51], [-1.37, 5.08, 44.51], [0.11, 5.37, 42.44], [0.97, 7.77, 42.44], [-2.23, 2.69, 40.38], [-1.37, 5.08, 40.38], [0.11, 5.37, 38.32], [0.97, 7.77, 38.32], [-2.22, 2.68, 36.27], [-1.36, 5.08, 36.2], [0.2, 5.36, 34.14], [0.96, 7.76, 34.18], [-1.78, 2.49, 32.56], [-1.62, 5.05, 32.21], [-5.33, 14.85, 52.3], [-0.05, 1.09, 52.95], [-8.07, 12.1, 50.77], [2.14, 3.75, 50.68], [-5.72, 14.77, 48.6], [-0.18, 1.06, 48.65], [-8.08, 12.08, 46.57], [2.14, 3.74, 46.57], [-5.74, 14.77, 44.51], [-0.2, 1.05, 44.51], [-8.08, 12.08, 42.44], [2.14, 3.74, 42.44], [-5.74, 14.77, 40.38], [-0.2, 1.05, 40.38], [-8.08, 12.08, 38.32], [2.14, 3.74, 38.32], [-5.69, 14.82, 36.31], [-0.16, 1.1, 36.24], [-7.94, 12.17, 34.21], [2.26, 3.82, 34.22], [-5.36, 14.95, 32.37], [0.25, 1.18, 31.99], [-4.16, 10.82, 52.3], [-3.56, 13.17, 52.95], [-6.9, 8.07, 50.77], [-6.06, 10.46, 50.68], [-4.55, 10.74, 48.6], [-3.69, 13.14, 48.65], [-6.91, 8.06, 46.57], [-6.06, 10.45, 46.57], [-4.57, 10.74, 44.51], [-3.71, 13.14, 44.51], [-6.91, 8.06, 42.44], [-6.06, 10.45, 42.44], [-4.57, 10.74, 40.38], [-3.71, 13.14, 40.38], [-6.91, 8.06, 38.32], [-6.06, 10.45, 38.32], [-4.52, 10.74, 36.31], [-3.71, 13.15, 36.27], [-6.99, 8.1, 34.15], [-6.04, 10.46, 34.32], [-4.45, 10.88, 32.41], [-3.52, 13.2, 31.95]], "relaxed_positions_A": [[-2.92, 6.21, 7.53], [-4.41, 6.67, 8.42], [-3.73, 8.05, 9.64], [-4.26, 10.67, 9.8], [-1.68, 6.61, 10.62], [-1.61, 9.28, 10.65], [-2.85, 7.99, 11.33], [-0.53, 10.65, 11.48], [-3.95, 9.35, 12.15], [-4.0, 6.67, 12.17], [-1.89, 7.91, 12.99], [-1.36, 10.61, 13.17], [-2.33, 6.62, 14.35], [-0.69, 6.94, 15.19], [-3.03, 8.34, 15.28], [-4.67, 8.66, 16.12], [-3.7, 10.04, 17.3], [-4.24, 7.38, 17.48], [-1.62, 8.67, 18.28], [-1.63, 5.99, 18.32], [-2.85, 10.03, 18.95], [-0.5, 7.31, 19.14], [-3.97, 5.99, 19.78], [-3.96, 8.68, 19.81], [-1.9, 9.96, 20.61], [-1.36, 7.31, 20.8], [-2.33, 8.69, 21.98], [-0.69, 9.0, 22.81], [-3.03, 10.41, 22.91], [-4.67, 10.72, 23.75], [-3.77, 6.71, 24.96], [-4.24, 9.43, 25.09], [-1.73, 10.68, 25.74], [-1.5, 7.79, 25.74], [-2.78, 6.66, 26.52], [-0.64, 9.25, 26.79], [-3.79, 8.09, 27.37], [-3.81, 5.37, 27.53], [-1.83, 6.61, 28.24], [-0.49, 9.69, 29.55], [-2.6, 5.16, 29.27], [-0.94, 5.7, 30.55], [-2.92, 11.58, 7.53], [-4.41, 12.04, 8.42], [-3.73, 13.42, 9.64], [-8.94, 10.67, 9.8], [-1.68, 11.98, 10.62], [-6.29, 9.28, 10.65], [-2.85, 13.36, 11.33], [-5.21, 10.65, 11.48], [-3.95, 14.72, 12.15], [-4.0, 12.04, 12.17], [-6.57, 7.91, 12.99], [-6.04, 10.61, 13.17], [-2.33, 11.99, 14.35], [-5.37, 6.94, 15.19], [-3.03, 13.71, 15.28], [-4.67, 14.03, 16.12], [-8.38, 10.04, 17.3], [-4.24, 12.75, 17.48], [-6.3, 8.67, 18.28], [-1.63, 11.36, 18.32], [-7.53, 10.03, 18.95], [-5.19, 7.31, 19.14], [-3.97, 11.36, 19.78], [-3.96, 14.05, 19.81], [-6.58, 9.96, 20.61], [-6.04, 7.31, 20.8], [-7.01, 8.69, 21.98], [-5.37, 9.0, 22.81], [-7.71, 10.41, 22.91], [-4.67, 16.1, 23.75], [-3.79, 12.12, 24.99], [-4.26, 14.8, 25.11], [-6.4, 10.56, 25.99], [-6.23, 7.94, 25.99], [-2.82, 11.98, 26.6], [-5.13, 9.3, 26.77], [-3.83, 13.43, 27.46], [-4.07, 10.74, 27.47], [-1.81, 11.78, 28.23], [-5.99, 9.18, 28.5], [-1.2, 11.28, 30.05], [-3.97, 6.61, 30.27], [-7.6, 11.58, 7.53], [0.27, 1.3, 8.42], [0.95, 2.68, 9.64], [0.42, 5.3, 9.8], [-6.36, 11.98, 10.62], [3.07, 3.91, 10.65], [1.83, 2.62, 11.33], [4.15, 5.28, 11.48], [0.73, 3.98, 12.15], [0.68, 1.3, 12.17], [-6.57, 13.28, 12.99], [3.33, 5.24, 13.17], [-7.01, 11.99, 14.35], [-5.37, 12.31, 15.19], [1.65, 2.97, 15.28], [0.01, 3.29, 16.12], [0.98, 4.67, 17.3], [0.44, 2.01, 17.48], [-6.3, 14.04, 18.28], [-6.31, 11.36, 18.32], [1.84, 4.66, 18.95], [-5.19, 12.69, 19.14], [-8.65, 11.36, 19.78], [0.72, 3.31, 19.81], [2.78, 4.59, 20.61], [-6.04, 12.68, 20.8], [2.35, 3.32, 21.98], [-5.37, 14.37, 22.81], [1.65, 5.04, 22.91], [0.01, 5.35, 23.75], [1.02, 1.31, 24.98], [0.45, 3.99, 25.04], [2.94, 5.13, 26.04], [-6.2, 13.23, 26.03], [-7.52, 11.99, 26.65], [-5.14, 14.63, 26.79], [0.82, 2.71, 27.4], [-8.76, 10.73, 27.49], [-6.68, 11.91, 28.38], [-5.91, 14.53, 28.55], [-7.02, 10.41, 29.58], [-5.65, 10.88, 30.68], [1.76, 6.21, 7.53], [0.27, 6.67, 8.42], [0.95, 8.05, 9.64], [-4.26, 5.3, 9.8], [3.0, 6.61, 10.62], [-1.61, 3.91, 10.65], [1.83, 7.99, 11.33], [-0.53, 5.28, 11.48], [0.73, 9.35, 12.15], [0.68, 6.67, 12.17], [-1.89, 2.54, 12.99], [-1.36, 5.24, 13.17], [2.35, 6.62, 14.35], [-0.69, 1.57, 15.19], [1.65, 8.34, 15.28], [0.01, 8.66, 16.12], [-3.7, 4.67, 17.3], [0.44, 7.38, 17.48], [-1.62, 3.3, 18.28], [3.05, 5.99, 18.32], [-2.85, 4.66, 18.95], [-0.5, 1.94, 19.14], [0.71, 5.99, 19.78], [0.72, 8.68, 19.81], [-1.9, 4.59, 20.61], [-1.36, 1.94, 20.8], [-2.33, 3.32, 21.98], [-0.69, 3.63, 22.81], [-3.03, 5.04, 22.91], [0.01, 10.72, 23.75], [1.05, 6.65, 24.94], [0.39, 9.46, 25.17], [-1.72, 5.15, 25.81], [-1.47, 2.36, 25.96], [1.81, 6.61, 26.64], [-0.54, 3.87, 26.65], [0.85, 8.03, 27.36], [0.51, 5.34, 27.34], [2.51, 6.33, 28.47], [-1.38, 3.84, 28.32], [1.89, 4.69, 29.3], [2.57, 5.07, 30.94], [-2.88, 7.23, 52.25], [-2.29, 9.58, 52.9], [-0.94, 9.85, 50.72], [-4.78, 6.87, 50.63], [-3.27, 7.15, 48.55], [-2.41, 9.55, 48.6], [-0.95, 9.84, 46.52], [-4.78, 6.86, 46.52], [-3.29, 7.15, 44.46], [-2.44, 9.55, 44.46], [-0.95, 9.84, 42.4], [-4.78, 6.86, 42.39], [-3.29, 7.15, 40.33], [-2.44, 9.55, 40.33], [-0.95, 9.84, 38.27], [-4.78, 6.86, 38.27], [-3.3, 7.13, 36.19], [-2.42, 9.53, 36.19], [-1.01, 9.86, 34.07], [-4.85, 6.89, 34.14], [-3.25, 7.28, 32.22], [-2.52, 9.68, 32.03], [-1.71, 3.2, 52.25], [-1.12, 5.55, 52.9], [0.23, 5.82, 50.72], [1.07, 8.21, 50.63], [-2.1, 3.12, 48.55], [-1.24, 5.52, 48.6], [0.22, 5.81, 46.52], [1.07, 8.2, 46.52], [-2.12, 3.12, 44.46], [-1.27, 5.52, 44.46], [0.22, 5.81, 42.4], [1.07, 8.2, 42.39], [-2.12, 3.12, 40.33], [-1.27, 5.52, 40.33], [0.22, 5.81, 38.27], [1.07, 8.2, 38.27], [-2.12, 3.11, 36.22], [-1.25, 5.52, 36.13], [0.33, 5.79, 34.09], [1.05, 8.21, 34.13], [-1.71, 2.97, 32.49], [-1.37, 5.5, 32.1], [-5.22, 15.29, 52.25], [0.05, 1.53, 52.9], [-7.97, 12.54, 50.72], [2.24, 4.19, 50.63], [-5.61, 15.21, 48.55], [-0.07, 1.5, 48.6], [-7.97, 12.52, 46.52], [2.24, 4.18, 46.52], [-5.63, 15.21, 44.46], [-0.1, 1.49, 44.46], [-7.97, 12.52, 42.4], [2.24, 4.18, 42.39], [-5.63, 15.21, 40.33], [-0.1, 1.49, 40.33], [-7.97, 12.52, 38.27], [2.24, 4.18, 38.27], [-5.58, 15.22, 36.27], [-0.08, 1.52, 36.2], [-7.91, 12.6, 34.15], [2.36, 4.23, 34.2], [-5.27, 15.39, 32.36], [0.3, 1.62, 31.9], [-4.05, 11.26, 52.25], [-3.46, 13.61, 52.9], [-6.8, 8.51, 50.72], [-5.95, 10.9, 50.63], [-4.44, 11.18, 48.55], [-3.58, 13.58, 48.6], [-6.8, 8.49, 46.52], [-5.95, 10.89, 46.52], [-4.46, 11.18, 44.46], [-3.61, 13.57, 44.46], [-6.8, 8.49, 42.4], [-5.95, 10.89, 42.39], [-4.46, 11.18, 40.33], [-3.61, 13.57, 40.33], [-6.8, 8.49, 38.27], [-5.95, 10.89, 38.27], [-4.44, 11.17, 36.24], [-3.59, 13.57, 36.2], [-6.89, 8.52, 34.05], [-6.0, 10.9, 34.26], [-4.43, 11.35, 32.35], [-3.49, 13.65, 31.87]], "largest_force_eV_per_A": 0.056}, "notes_on_the_results": {"warnings": ["Te₂O₅'s bare levels, and so the dipole, are those of its partly filled plane, and may be far from a real surface's. So may the line-up, where the crystals hardly bond.", "The joined cell has rearranged, moving an atom of O in Te₂O₅ by 1.7 Å, and another search could end elsewhere."]}, "run_times": ["structure search with the learned potential PET-MAD and D3 (256 atoms): 1,015 s on 16 vCPUs (AMD EPYC).", "r²SCAN+rVV10 potentials and edges of a bulk crystal in our DFT code, 2 runs (2 to 14 atoms): 13 s each on 16 vCPUs (AMD EPYC, Intel Xeon).", "HSE06 band edges of a bulk crystal in our DFT code, 2 runs (2 to 14 atoms): 17 to 19 s each on 16 vCPUs (AMD EPYC, Intel Xeon).", "r²SCAN+rVV10 relaxation of a slab in our DFT code, 3 runs (88 to 256 atoms): 117 to 3,645 s each on 16 vCPUs (AMD EPYC, Intel Xeon).", "r²SCAN+rVV10 single point of a slab in our DFT code (256 atoms): 309 s on 60 vCPUs (Intel Xeon).", "r²SCAN+rVV10 single point of a slab in our DFT code, 2 runs (88 to 168 atoms): 66 to 176 s each on 16 vCPUs (AMD EPYC, Intel Xeon)."]}